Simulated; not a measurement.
{"title": "Ordered monolayers of R–OH (R = octadecyl) on bare rutile SnO₂(110)", "method": "Plane-wave PAW DFT in VASP 6.6.1, at 0 K with no vibrations. rev-vdW-DF2 relaxed the structures, and r²SCAN+rVV10, optB88-vdW and BEEF-vdW are single points on those. The three vdW-DFs use VASP's recommended PAW datasets at 500 eV, and r²SCAN+rVV10 harder ones at 600 eV. The single points have real-space projectors, a dipole correction and on a metal a finer mesh of k-points than the relaxations. Smearing is Gaussian, of 0.15 eV on a metal and otherwise 0.03, and energies are extrapolated to none. At each density, rigid molecules with extended chains were packed from random starts, the learned potential PET-MAD-S with D3 relaxed and varied the best of those, and DFT relaxed the lowest few. The free molecule is the lowest of up to four conformers, with its chain extended. A second search on the potential began from the lowest arrangements of the heads and their protons that it had found with ethyl tails.", "known_errors": "This kind of calculation missed our marks against measured monolayers, each of which was compared at its measured density, or else at the one with the lowest energy per molecule. For 33 layers the change of work function was off by 0.5 to 0.6 eV (69 to 87%, by the functional), mostly too negative, which is about as poor as guessing one value. Only 8 of those were measured from a clean face, and there rev-vdW-DF2 was off by 0.4 eV (56%). The tilts of 22 were off by 23° (109%), mostly too large. The thicknesses of 13 were off by 18%, and the densities of 18 by 19%, both mostly too small. The energies are unchecked. A second, harder search of 55 random layers found a packing over 0.1 eV lower for 3 of them, by up to 0.3 eV (16%). It moved their changes of work function, which depend strongly on the packing, by about 0.14 eV (12%) on average, and by up to 1.6 eV. Finer k-points moved 16 layers' energies by at most 0.02 eV (0.3% on average). The layer is a perfect crystal with at most three molecules in its cell, on a flat face. So small a cell can space the heads unevenly, which overstates a layer's crowding. A real layer has disordered chains, domains and pinholes, and may rebuild the face, as thiolates do on Cu, Ag and Au by binding adatoms. The search started from the stated form of the head, with acidic protons free to move, so another form may be lower. No barrier to forming the layer, or to its falling apart, was calculated. The energies leave out the entropy that a gas loses on binding, and any solvent, so they don't by themselves say which density forms. ", "face": {"name": "bare rutile SnO₂(110)", "made": "The slab was cut from the bulk crystal, with 4 trilayers, of which the lowest 2 are held. Its back is bare and relaxed. It keeps the lattice constants of r²SCAN+rVV10, and was relaxed again in each layer's own cell.", "caveat": "Binding on this face changes with the number of layers. On the bare slab, split water is bound about 0.1 eV (6%) more weakly than with five or six."}, "molecule": {"formula": "C₁₈H₃₈O", "smiles": "OCCCCCCCCCCCCCCCCCC", "R": "octadecyl"}, "equation": "R–OH → RO* + H*", "notation": "* marks what is on the face, and a negative energy is downhill from the clean face and the gas. The H* is on one of the face's anions. A tilt is from the face's normal, and the thickness runs from the clean face's highest atom to each molecule's highest, both other than H, and is averaged over the cell's molecules. The change of work function is that of the vacuum level over the face, against that under the slab. It leaves out band bending.", "layers": [{"molecules_per_nm²": 4.66, "area_per_molecule_Å²": 21.5, "molecules_in_the_cell": 2, "k_points": "3×3", "energy_of_the_equation_per_molecule_eV": {"rev-vdW-DF2": -2.84, "r²SCAN+rVV10": -3.08, "optB88-vdW": -3.53, "BEEF-vdW": -2.09}, "energy_per_area_in_rev-vdW-DF2_eV_per_nm²": -13.2, "change_of_work_function_eV": {"rev-vdW-DF2": -2.17, "r²SCAN+rVV10": -2.22, "optB88-vdW": -2.17, "BEEF-vdW": -2.12}, "tilt_of_each_tail_degrees": [37, 36], "thickness_Å": 19.1, "gauche_bonds_within_the_cell's_tails": 1, "each_molecule's_bonds_to_the_face_Å": ["O–Sn 2.15", "O–Sn 2.18"], "packings_relaxed_with_the_potential": 473, "DFT's_other_packings_above_it_eV_per_molecule": [0.2, 0.32], "notes_on_the_results": {"doubts": ["Protons moved as it relaxed. In each cell the molecules have given 1 to the face, where by the equation they give 2. The values are of the relaxed structure."]}}, {"molecules_per_nm²": 3.11, "area_per_molecule_Å²": 32.2, "molecules_in_the_cell": 2, "k_points": "2×3", "energy_of_the_equation_per_molecule_eV": {"rev-vdW-DF2": -3.14, "r²SCAN+rVV10": -3.39, "optB88-vdW": -3.84, "BEEF-vdW": -2.39}, "energy_per_area_in_rev-vdW-DF2_eV_per_nm²": -9.8, "change_of_work_function_eV": {"rev-vdW-DF2": -1.2, "r²SCAN+rVV10": -1.23, "optB88-vdW": -1.2, "BEEF-vdW": -1.15}, "tilt_of_each_tail_degrees": [59, 59], "thickness_Å": 12.8, "gauche_bonds_within_the_cell's_tails": 0, "each_molecule's_bonds_to_the_face_Å": ["O–Sn 2.07", "O–Sn 2.05"], "packings_relaxed_with_the_potential": 480, "DFT's_other_packings_above_it_eV_per_molecule": [0.01, 0.02]}, {"molecules_per_nm²": 2.33, "area_per_molecule_Å²": 42.9, "molecules_in_the_cell": 1, "k_points": "3×3", "energy_of_the_equation_per_molecule_eV": {"rev-vdW-DF2": -3.27, "r²SCAN+rVV10": -3.55, "optB88-vdW": -3.94, "BEEF-vdW": -2.62}, "energy_per_area_in_rev-vdW-DF2_eV_per_nm²": -7.6, "change_of_work_function_eV": {"rev-vdW-DF2": -1.24, "r²SCAN+rVV10": -1.27, "optB88-vdW": -1.23, "BEEF-vdW": -1.18}, "tilt_of_each_tail_degrees": [66], "thickness_Å": 10.0, "gauche_bonds_within_the_cell's_tails": 0, "each_molecule's_bonds_to_the_face_Å": ["O–Sn 2.05"], "packings_relaxed_with_the_potential": 237, "DFT's_other_packings_above_it_eV_per_molecule": [0.07, 0.22]}], "between_the_densities": {"molecules_per_nm²_with_the_lowest_energy_per_molecule": {"rev-vdW-DF2": 2.33, "r²SCAN+rVV10": 2.33, "optB88-vdW": 2.33, "BEEF-vdW": 2.33}, "one_density_is_within_0.05_eV_of_the_lowest_in_every_method": true, "energy_of_each_added_molecule_eV": {"from 2.33 to 3.11 per nm²": {"rev-vdW-DF2": -2.8, "r²SCAN+rVV10": -2.9, "optB88-vdW": -3.5, "BEEF-vdW": -1.7}, "from 3.11 to 4.66 per nm²": {"rev-vdW-DF2": -2.2, "r²SCAN+rVV10": -2.4, "optB88-vdW": -2.9, "BEEF-vdW": -1.5}}, "note": "An added molecule's energy is a small difference between two layers, which magnifies their errors several times."}, "structure_of_one_layer": {"molecules_per_nm²": 4.66, "cell_Å": [[5.242, 3.666, 0.0], [-3.845, 5.499, 0.0], [0.0, 0.0, 54.0]], "atoms_Å": ["O 0.70 4.58 1.00 held", "Sn 2.62 1.83 2.57 held", "Sn 2.01 5.50 2.16 held", "O 3.22 3.77 2.29 held", "O 0.80 7.23 2.29 held", "O 0.70 4.58 3.62 held", "O 2.62 1.83 4.56 held", "Sn 0.70 4.58 5.63 held", "Sn 1.31 0.92 5.90 held", "O 1.25 6.58 5.74 held", "O 2.76 4.42 5.75 held", "O 2.62 1.83 7.17 held", "O 0.71 4.56 7.77", "Sn 2.64 1.81 9.23", "Sn 2.02 5.49 9.08", "O 3.20 3.81 9.23", "O 0.85 7.17 9.12", "O 0.69 4.63 10.44", "O -1.12 7.23 11.25", "Sn 0.73 4.55 12.51", "Sn 1.38 0.92 12.62", "O 1.33 6.52 12.78", "O 2.78 4.39 12.54", "O 2.64 1.80 13.93", "O 3.32 6.41 1.00 held", "Sn 5.24 3.67 2.57 held", "Sn -0.61 3.67 2.16 held", "O 0.59 1.94 2.29 held", "O -1.82 5.39 2.29 held", "O 3.32 6.41 3.62 held", "O 5.24 3.67 4.56 held", "Sn 3.32 6.42 5.63 held", "Sn 3.93 2.75 5.90 held", "O -1.37 4.74 5.74 held", "O 0.14 2.59 5.75 held", "O 5.24 3.67 7.17 held", "O 3.35 6.39 7.77", "Sn 5.26 3.64 9.27", "Sn -0.60 3.65 9.11", "O 0.57 1.97 9.23", "O -1.78 5.33 9.15", "O 3.29 6.43 10.45", "O 1.46 9.05 11.36", "Sn 3.37 6.36 12.52", "Sn 3.93 2.68 12.67", "O -1.33 4.69 12.65", "O 0.18 2.56 12.34", "O 5.17 3.82 14.01", "O -1.46 2.60 14.63", "C -2.36 3.40 15.44", "C -1.97 3.44 16.91", "C -2.97 4.28 17.71", "C -2.38 4.81 19.02", "C -3.36 5.66 19.83", "C -2.71 6.34 21.04", "C -3.69 7.16 21.88", "C -3.04 7.87 23.07", "C -4.03 8.68 23.91", "C -3.38 9.39 25.10", "C -4.38 10.20 25.92", "C -3.75 10.91 27.13", "C -4.76 11.72 27.95", "C -4.14 12.42 29.16", "C -5.16 13.23 29.97", "C -4.57 13.93 31.19", "C -5.60 14.76 31.95", "C -5.04 15.45 33.20", "H -3.39 3.04 15.32", "H -2.33 4.44 15.06", "H -1.88 2.42 17.33", "H -0.97 3.91 17.00", "H -3.89 3.69 17.91", "H -3.29 5.15 17.09", "H -2.03 3.96 19.64", "H -1.49 5.41 18.78", "H -4.21 5.04 20.17", "H -3.79 6.44 19.17", "H -2.23 5.57 21.68", "H -1.88 6.99 20.69", "H -4.18 7.91 21.23", "H -4.50 6.50 22.25", "H -2.24 8.54 22.70", "H -2.53 7.12 23.71", "H -4.83 8.00 24.28", "H -4.53 9.42 23.26", "H -2.88 8.65 25.75", "H -2.58 10.06 24.74", "H -5.19 9.54 26.28", "H -4.87 10.96 25.27", "H -3.26 10.16 27.78", "H -2.94 11.58 26.78", "H -5.25 12.47 27.30", "H -5.57 11.04 28.29", "H -3.33 13.10 28.81", "H -3.65 11.68 29.81", "H -5.63 13.98 29.31", "H -5.98 12.55 30.29", "H -4.13 13.17 31.87", "H -3.73 14.58 30.88", "H -6.02 15.53 31.27", "H -6.45 14.12 32.24", "H -4.66 14.71 33.92", "H -5.80 16.05 33.71", "H -4.20 16.12 32.94", "O 0.60 4.07 14.64", "C 1.52 4.14 15.75", "C 1.61 2.87 16.60", "C 2.28 3.22 17.94", "C 1.36 4.01 18.89", "C 2.06 4.65 20.08", "C 1.09 5.49 20.92", "C 1.73 6.20 22.11", "C 0.73 7.02 22.92", "C 1.36 7.73 24.12", "C 0.35 8.54 24.94", "C 0.97 9.25 26.14", "C -0.05 10.05 26.96", "C 0.57 10.77 28.16", "C -0.44 11.58 28.97", "C 0.19 12.27 30.18", "C -0.80 13.09 31.01", "C -0.16 13.80 32.21", "C -1.15 14.61 33.03", "H 1.20 4.99 16.37", "H 2.51 4.37 15.33", "H 0.60 2.46 16.79", "H 2.17 2.11 16.05", "H 3.20 3.80 17.74", "H 2.62 2.29 18.44", "H 0.85 4.81 18.32", "H 0.55 3.34 19.24", "H 2.89 5.29 19.73", "H 2.52 3.87 20.72", "H 0.62 6.25 20.26", "H 0.26 4.85 21.28", "H 2.22 5.46 22.77", "H 2.55 6.86 21.75", "H -0.09 6.36 23.27", "H 0.25 7.77 22.26", "H 2.17 8.41 23.78", "H 1.85 6.99 24.78", "H -0.15 9.28 24.29", "H -0.46 7.86 25.29", "H 1.77 9.92 25.79", "H 1.46 8.51 26.80", "H -0.54 10.80 26.30", "H -0.85 9.38 27.31", "H 1.06 10.02 28.82", "H 1.38 11.44 27.81", "H -1.25 10.91 29.32", "H -0.92 12.33 28.32", "H 0.67 11.52 30.83", "H 1.01 12.94 29.84", "H -1.29 13.84 30.36", "H -1.61 12.43 31.37", "H 0.33 13.04 32.85", "H 0.65 14.46 31.85", "H -1.65 15.38 32.41", "H -0.66 15.12 33.87", "H -1.95 13.96 33.45", "H 4.66 4.56 14.45", "H -0.20 3.39 14.74"]}, "run_times": ["rev-vdW-DF2 relaxation of a molecule in VASP, with the learned potential PET-MAD-S choosing the steps, 2 runs (57 atoms): 377 to 434 s each on 32 vCPUs (AMD EPYC).", "single points of a molecule in VASP, in rev-vdW-DF2, optB88-vdW, BEEF-vdW (57 atoms): 462 s on 32 vCPUs (AMD EPYC).", "single points of a molecule in VASP, in r²SCAN+rVV10 (57 atoms): 810 s on 32 vCPUs (AMD EPYC).", "search over packings with the learned potential PET-MAD-S and D3, 12 runs (66 to 186 atoms): 513 to 2,106 s each on 32 vCPUs (AMD EPYC, Intel Xeon).", "rev-vdW-DF2 relaxation in VASP, with the learned potential PET-MAD-S choosing the steps, 12 runs (72 to 186 atoms): 675 to 8,240 s each on 32 vCPUs (AMD EPYC, Intel Xeon).", "rev-vdW-DF2 relaxation in VASP, with the learned potential PET-MAD-S choosing the steps, 4 runs (48 atoms): 791 to 1,245 s each on 16 vCPUs (AMD EPYC).", "single points in VASP, in rev-vdW-DF2, optB88-vdW, BEEF-vdW, 4 runs (72 to 186 atoms): 706 to 2,369 s each on 32 vCPUs (AMD EPYC, Intel Xeon).", "single points in VASP, in r²SCAN+rVV10, 6 runs (48 to 186 atoms): 1,517 to 6,852 s each on 32 vCPUs (AMD EPYC, Intel Xeon).", "single points in VASP, in rev-vdW-DF2, with spin, 3 runs (105 to 186 atoms): 535 to 1,860 s each on 32 vCPUs (AMD EPYC, Intel Xeon).", "single points in VASP, in rev-vdW-DF2, optB88-vdW, BEEF-vdW, 2 runs (48 atoms): 1,401 to 1,519 s each on 16 vCPUs (AMD EPYC).", "search over packings with the learned potential PET-MAD-S and D3, 6 runs (57 to 105 atoms): 316 to 1,101 s each on 16 vCPUs (AMD EPYC, Intel Xeon)."]}